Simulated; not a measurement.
{"material": "P4₁2₁2 Ti₅Si₄(001) on I-42d ZnSiAs₂(110)", "family": "metals on semiconductors and insulators", "design": {"substrate": "ZnSiAs2", "film": "Ti5Si4", "fit": 1}, "method": "One abrupt interface between two stoichiometric slabs in vacuum, at 0 K, with the film strained to the substrate. Indices are on the axes of each space group's standard setting. Each crystal was relaxed beforehand in r²SCAN+rVV10 in VASP. The learned potential PET-MAD ranked its faces and endings, and with D3 chose the arrangement, and but for magnetic metals and some other magnets set the film's thinning and inner displacements and each slab's far face, which DFT holds as they are. r²SCAN+rVV10 in our DFT code (PAW, 480 eV, dipole correction) relaxed up to 6 Å on each side of the interface, and the same atoms of each slab alone, for up to three pairs of endings. The values are those of the pair with the highest work of separation less the cost of its two cuts, which is the potential's less what the bare slabs gain in DFT. Band edges are those of the unstrained bulk crystals in HSE06, plus any spin–orbit shift from r²SCAN in VASP, lined up by the atoms' potentials in each slab's middle, and followed to the interface along any field there.", "check_against_measurements": {"summary": "The barriers were compared with published measurements on 249 pairs, whatever face was measured and with a pair's two barriers related by its measured gap, and were 0.45 eV off for electrons and 0.53 for holes (root mean square), with the largest misses on wide gaps. Their differences between two substrates under one metal beat predicting none, though for electrons only narrowly without the gaps of over 5 eV, but those between two metals on one substrate didn't: they were 0.44 eV off against 0.38, though 70% of those measured at 0.2 eV or more had the right sign. The works were compared with those of 62 pairs, mostly from liquid drops on ceramics or glass and then raised by 28% (the median by which the solid metals' calculated surface energies exceed their liquids' measured surface tensions), and were 0.76 J/m² too high on average, most of all on nitrides, SiC and diamond, and their differences were worse than predicting none (1.04 against 0.54 J/m²). The dipole is unchecked. Where two metals' barriers were calculated to differ by 0.65 eV or more, the measured difference was typically a third of that, so a ranking of metals is the calculation's, and may not hold in real contacts. The 25 electron barriers that were calculated at 0.6 eV or less, with 1.5 eV or more for holes, were 0.5 eV too low on average. About a fifth of the library was added after this comparison: most of its magnets, ordered alloys and semimetals, every crystal of over 24 atoms, and those with Pr, Nd or a noble gas. Eleven electron barriers with those metals, seven of them Cr's, were then 0.77 eV off, or 0.43 without Cr on BN, which was 2.2 eV too low. Three more were stopped unfinished.", "properties": {"electron barrier": {"bar": "missed, with an error in a change of substrate of 0.63 eV, against a bar of 0.40 and 1.31 for predicting no change", "least_change_taken_as_resolved": "0.65 eV"}, "hole barrier": {"bar": "missed, with an error in a change of substrate of 0.80 eV, against a bar of 0.40 and 1.71 for predicting no change", "least_change_taken_as_resolved": "0.8 eV"}}, "failed": {"a barrier's change between two metals on one substrate": "an error of 0.44 eV, against a bar of 0.40 and 0.38 for predicting no change", "work of separation": "an error in a change of 1.04 J/m², against a bar of 0.45 and 0.54 for predicting no change"}}, "known_limit": "Against measurements of liquid metals on crystals with a gap, this method's works of separation did worse than predicting no change. They are those of ideal, clean faces, and can be many times the measured ones, above all on diamond, SiC and nitrides. Our DFT code often warns that a k-mesh, which is shifted off Γ, lacks the crystal's symmetry. For 107 bulk crystals with that warning, the HSE06 gaps were within 0.1 eV of VASP's. Its effect on the slabs is untested.", "warnings": ["Only those faces of Ti₅Si₄ that have small cells were tried, so it may have one of lower energy.", "Nothing tests how far the two crystals would react in time, or whether this interface could be grown. Other faces, endings or oxygen contents can give very different values."], "caution": "Some of these results are doubtful; see the notes after them.", "substrate": {"formula": "ZnSiAs2", "space_group": "I-42d", "lattice_lengths_A": [5.592, 5.592, 10.902], "face": "(110)", "cells_in_the_ending": 1, "outer_planes_before_relaxing": "ZnSiAs₂, ZnSiAs₂ at 2.0 Å", "on_the_relaxed_bare_face": "each element's outermost atom lies at a depth of 0.0 Å for As, 0.8 Å for Zn and 0.9 Å for Si", "hse06_gap_eV": 1.69, "r2scan_rvv10_gap_without_spin_orbit_coupling_eV": 1.37, "spin_orbit_coupling_included": true, "bare_ionisation_energy_eV": 5.37, "bare_electron_affinity_eV": 3.67}, "film": {"formula": "Ti5Si4", "space_group": "P4_12_12", "lattice_lengths_A": [6.679, 6.679, 12.144], "face": "(001)", "cells_in_the_ending": 1, "outer_planes_before_relaxing": "Ti, Ti at 0.4 Å, Si₂ at 0.9 Å, Ti₂ at 1.5 Å", "on_the_relaxed_bare_face": "each element's outermost atom lies at a depth of 0.0 Å for Ti and 0.5 Å for Si", "note": "The lattice lengths are the unstrained crystal's, and the bare levels the strained film's.", "bare_work_function_eV": 3.54}, "fit": "3 cells of Ti₅Si₄(001) on 3 of ZnSiAs₂(110), with [100] along [1-11], in 129.3 Å² and 252 atoms; the film is strained by +1.1% and −4.4% in the plane and +0.9% along its normal", "values": {"electron_barrier_eV": 1.0, "hole_barrier_eV": 0.69, "work_of_separation_J_per_m2": 1.81, "shortest_distance_across_A": 2.28, "interface_dipole_eV": -1.13}, "standard_errors": {}, "definitions": {"electron_barrier_eV": "The substrate's conduction edge less the Fermi level.", "hole_barrier_eV": "The Fermi level less the substrate's valence edge.", "work_of_separation_J_per_m2": "The energy to part the interface into two relaxed slabs, with the film still strained.", "shortest_distance_across_A": "The shortest distance between an atom of the substrate and one of the film.", "interface_dipole_eV": "How far joining raises the film's levels against the substrate's, from where a common vacuum level puts them."}, "search": ["the learned potential PET-MAD, with D3's dispersion, relaxed 48 placings of 3 pairs of endings, and has a work of separation of 2.07 J/m² for this one", "ZnSiAs₂ ends, before relaxing and in one cell of its face, in ZnSiAs₂, ZnSiAs₂ at 2.0 Å", "Ti₅Si₄ ends, before relaxing and in one cell of its face, in Ti, Ti at 0.4 Å, Si₂ at 0.9 Å, Ti₂ at 1.5 Å", "Ti₅Si₄ is chiral, and the search may have laid it in either hand"], "other_endings": ["in the same DFT with Ti₅Si₄ ending in Si, Ti at 0.4 Å, Ti at 0.8 Å, Ti at 1.2 Å (the cut goes through a plane of Si₂, and leaves it partly filled, with Si), which ranks 0.07 J/m² behind: electron barrier 1.20 eV, hole barrier 0.49 eV, dipole −0.85 eV and work of separation 1.90 J/m², with a bare work function of 4.03 eV for Ti₅Si₄ and Si–As nearest across (its joined cell's furthest atom, of Si, moved 1.52 Å; less sure, for a rearranged joined cell)", "in the same DFT with Ti₅Si₄ ending in Ti, Si₂ at 0.5 Å, Ti₂ at 1.1 Å, Si₂ at 1.8 Å, which ranks 0.21 J/m² behind: electron barrier 0.94 eV, hole barrier 0.75 eV, dipole −0.20 eV and work of separation 1.63 J/m², with a bare work function of 4.42 eV for Ti₅Si₄ and Si–Si nearest across (its joined cell's furthest atom, of Si, moved 1.39 Å; less sure, for a rearranged joined cell)"], "bonding": "shortest distance across 2.28 Å (Ti–As, the film's atom first); contacts within 1.17 times their covalent radii and 0.7 Å of both atoms' shortest: Ti–As 10.8 per nm² at 2.28–2.99 Å, Si–As 3.1 per nm² at 2.32–2.69 Å, Si–Si 1.5 per nm² at 2.35–2.46 Å, Ti–Si 7.0 per nm² at 2.46–2.76 Å, Si–Zn 3.9 per nm² at 2.49–2.66 Å, Ti–Zn 5.4 per nm² at 2.82–3.09 Å", "structure": {"cell_A": [[6.734, 0.0, 0.0], [0.462, 19.204, 0.0], [0.0, 0.0, 48.0]], "symbols": "As Zn Si As As Zn Si As As Zn Si As As Zn Si As As Zn Si As As Zn Si As As Zn Si As As Zn Si As As Zn Si As As Zn Si As As Zn Si As As Zn Si As As Zn Si As As Zn Si As As Zn Si As As Zn Si As As Zn Si As As Zn Si As As Zn Si As As Zn Si As As Zn Si As As Zn Si As As Zn Si As As Zn Si As As Zn Si As As Zn Si As As Zn Si As As Zn Si As As Zn Si As As Zn Si As As Zn Si As As Zn Si As As Zn Si As As Zn Si As As Zn Si As As Zn Si As Ti Si Si Ti Ti Si Si Ti Ti Ti Si Si Ti Ti Si Si Ti Ti Ti Si Si Ti Ti Si Si Ti Ti Ti Si Si Ti Ti Si Si Ti Ti Ti Si Si Ti Ti Si Si Ti Ti Ti Si Si Ti Ti Si Si Ti Ti Ti Si Si Ti Ti Si Si Ti Ti Ti Si Si Ti Ti Si Si Ti Ti Ti Si Si Ti Ti Si Si Ti Ti Ti Si Si Ti Ti Si Si Ti Ti Ti Si Si Ti Ti Si Si Ti Ti Ti Si Si Ti Ti Si Si Ti Ti", "substrate_atoms": 144, "positions_from_the_learned_potential_A": [[1.37, 3.94, 6.55], [6.03, 3.01, 7.35], [4.12, 18.83, 7.37], [5.73, 0.6, 6.85], [2.27, 0.79, 8.84], [2.26, 3.27, 8.79], [0.5, 19.19, 8.88], [4.59, 4.02, 8.98], [5.69, 0.82, 10.84], [3.38, 0.01, 10.9], [5.69, 3.18, 10.9], [1.19, 3.96, 10.91], [4.56, 3.96, 12.81], [6.73, 0.0, 12.86], [2.32, 3.2, 12.86], [2.29, 0.84, 12.91], [1.25, 4.04, 14.79], [5.69, 3.2, 14.84], [3.37, 0.0, 14.84], [5.6, 0.76, 14.89], [2.23, 0.76, 16.76], [2.32, 3.2, 16.81], [6.73, 0.0, 16.81], [4.61, 4.04, 16.86], [5.66, 0.84, 18.74], [3.37, 0.0, 18.79], [5.69, 3.2, 18.79], [1.19, 3.96, 18.84], [4.56, 3.96, 20.72], [6.73, 0.0, 20.77], [2.32, 3.2, 20.77], [2.29, 0.84, 20.82], [1.25, 4.04, 22.7], [5.69, 3.2, 22.75], [3.37, 0.0, 22.75], [5.6, 0.76, 22.8], [2.23, 0.75, 24.68], [2.3, 3.2, 24.75], [0.0, 0.0, 24.68], [4.57, 4.05, 24.77], [5.63, 0.87, 26.56], [3.89, 19.08, 26.6], [5.63, 3.25, 26.7], [1.19, 3.81, 26.88], [4.17, 3.17, 28.6], [6.51, 0.15, 28.72], [1.16, 2.27, 28.78], [2.6, 0.43, 28.84], [6.01, 10.34, 6.55], [3.94, 9.41, 7.35], [1.56, 6.02, 7.37], [3.63, 7.0, 6.85], [0.18, 7.2, 8.84], [6.91, 9.67, 8.79], [4.68, 6.39, 8.88], [2.5, 10.42, 8.98], [3.59, 7.22, 10.84], [1.29, 6.41, 10.9], [3.59, 9.58, 10.9], [5.83, 10.36, 10.91], [2.47, 10.36, 12.81], [4.64, 6.4, 12.86], [6.96, 9.6, 12.86], [0.2, 7.24, 12.91], [5.89, 10.44, 14.79], [3.6, 9.6, 14.84], [1.28, 6.4, 14.84], [3.51, 7.16, 14.89], [6.88, 7.16, 16.76], [6.96, 9.6, 16.81], [4.64, 6.4, 16.81], [2.52, 10.44, 16.86], [3.57, 7.24, 18.74], [1.28, 6.4, 18.79], [3.6, 9.6, 18.79], [5.83, 10.36, 18.84], [2.47, 10.36, 20.72], [4.64, 6.4, 20.77], [6.96, 9.6, 20.77], [0.2, 7.24, 20.82], [5.89, 10.44, 22.7], [3.6, 9.6, 22.75], [1.28, 6.4, 22.75], [3.51, 7.16, 22.8], [6.89, 7.08, 24.75], [0.34, 9.5, 24.64], [4.6, 6.41, 24.8], [2.54, 10.47, 24.68], [3.66, 7.23, 26.86], [1.33, 6.37, 26.8], [3.81, 9.57, 26.41], [5.96, 10.43, 26.56], [2.83, 10.66, 28.12], [4.02, 6.84, 29.8], [6.24, 10.42, 28.87], [6.77, 6.64, 28.95], [3.92, 16.74, 6.55], [1.85, 15.82, 7.35], [6.21, 12.43, 7.37], [1.54, 13.4, 6.85], [4.82, 13.6, 8.84], [4.82, 16.07, 8.79], [2.59, 12.79, 8.88], [0.41, 16.83, 8.98], [1.5, 13.62, 10.84], [5.94, 12.81, 10.9], [1.5, 15.99, 10.9], [3.74, 16.76, 10.91], [7.11, 16.76, 12.81], [2.55, 12.8, 12.86], [4.87, 16.0, 12.86], [4.85, 13.64, 12.91], [3.8, 16.84, 14.79], [1.51, 16.0, 14.84], [5.92, 12.8, 14.84], [1.42, 13.56, 14.89], [4.79, 13.56, 16.76], [4.87, 16.0, 16.81], [2.55, 12.8, 16.81], [0.43, 16.84, 16.86], [1.48, 13.64, 18.74], [5.92, 12.8, 18.79], [1.51, 16.0, 18.79], [3.74, 16.76, 18.84], [7.11, 16.76, 20.72], [2.55, 12.8, 20.77], [4.87, 16.0, 20.77], [4.85, 13.64, 20.82], [3.8, 16.84, 22.7], [1.51, 16.0, 22.75], [5.92, 12.8, 22.75], [1.42, 13.56, 22.8], [4.77, 13.61, 24.63], [4.88, 16.02, 24.71], [2.55, 12.85, 24.73], [0.41, 16.87, 24.72], [1.47, 13.72, 26.66], [5.94, 12.85, 26.56], [1.45, 16.09, 26.66], [3.72, 16.66, 26.81], [6.75, 16.85, 28.4], [2.73, 13.25, 28.7], [4.01, 15.57, 28.91], [5.24, 13.45, 28.82], [3.86, 6.51, 41.37], [2.05, 8.33, 41.45], [5.84, 11.15, 41.09], [0.57, 6.53, 40.62], [3.93, 9.7, 40.56], [5.31, 7.84, 39.86], [2.59, 11.61, 39.78], [0.62, 9.73, 39.53], [2.76, 7.63, 39.02], [4.86, 5.54, 38.58], [0.26, 7.47, 38.26], [3.01, 10.02, 38.11], [4.94, 8.71, 37.49], [1.5, 5.55, 37.43], [6.42, 10.61, 36.92], [3.58, 6.81, 36.73], [1.61, 8.72, 36.38], [6.11, 6.63, 35.97], [4.02, 10.91, 35.57], [5.96, 9.03, 35.18], [1.93, 6.43, 35.03], [0.59, 11.0, 34.55], [3.94, 7.8, 34.47], [2.55, 9.68, 33.88], [5.22, 5.78, 33.72], [0.52, 7.74, 33.34], [5.06, 9.86, 32.89], [2.99, 11.93, 32.51], [0.83, 10.1, 32.23], [4.84, 7.44, 32.17], [2.9, 8.77, 31.55], [6.08, 11.96, 31.05], [1.58, 6.95, 30.74], [4.24, 10.42, 30.27], [6.29, 8.64, 30.57], [1.65, 10.87, 30.05], [4.01, 12.91, 41.37], [2.21, 14.73, 41.45], [5.99, 17.55, 41.09], [0.72, 12.93, 40.62], [4.08, 16.11, 40.56], [5.46, 14.24, 39.86], [2.75, 18.01, 39.78], [0.77, 16.13, 39.53], [2.91, 14.03, 39.02], [5.02, 11.94, 38.58], [0.41, 13.87, 38.26], [3.16, 16.42, 38.11], [5.09, 15.12, 37.49], [1.66, 11.95, 37.43], [6.57, 17.01, 36.92], [3.73, 13.21, 36.73], [1.77, 15.12, 36.38], [6.26, 13.03, 35.97], [4.18, 17.32, 35.57], [6.13, 15.44, 35.19], [2.09, 12.85, 35.01], [0.77, 17.38, 34.47], [4.12, 14.2, 34.47], [2.73, 16.04, 33.79], [5.37, 12.2, 33.67], [0.65, 14.16, 33.35], [5.28, 16.25, 32.91], [3.11, 18.32, 32.57], [1.1, 16.45, 32.08], [5.01, 13.88, 32.14], [3.04, 15.06, 31.33], [6.49, 18.32, 31.3], [1.43, 13.28, 30.87], [4.45, 17.1, 30.66], [6.34, 15.2, 30.37], [2.11, 17.35, 29.72], [3.7, 0.11, 41.37], [1.9, 1.93, 41.45], [5.68, 4.75, 41.09], [0.41, 0.13, 40.62], [3.78, 3.3, 40.56], [5.16, 1.44, 39.86], [2.44, 5.21, 39.78], [0.47, 3.33, 39.53], [2.61, 1.23, 39.02], [5.17, 18.34, 38.58], [0.1, 1.07, 38.26], [2.85, 3.62, 38.11], [4.79, 2.31, 37.49], [1.81, 18.35, 37.43], [6.27, 4.21, 36.92], [3.43, 0.41, 36.73], [1.46, 2.31, 36.38], [5.96, 0.23, 35.97], [3.87, 4.51, 35.57], [5.81, 2.64, 35.17], [1.77, 0.05, 35.01], [0.48, 4.56, 34.44], [3.8, 1.4, 34.45], [2.46, 3.24, 33.7], [5.53, 18.62, 33.7], [0.32, 1.37, 33.33], [4.98, 3.44, 32.84], [2.8, 5.54, 32.52], [0.83, 3.65, 32.02], [4.64, 1.03, 32.05], [2.79, 2.36, 31.02], [6.26, 5.58, 31.34], [1.2, 0.5, 30.95], [4.22, 4.45, 30.55], [6.02, 2.39, 30.43], [1.78, 4.61, 29.54]], "relaxed_positions_A": [[1.37, 3.94, 6.55], [6.03, 3.01, 7.35], [4.12, 18.83, 7.37], [5.73, 0.6, 6.85], [2.27, 0.79, 8.84], [2.26, 3.27, 8.79], [0.5, 19.19, 8.88], [4.59, 4.02, 8.98], [5.69, 0.82, 10.84], [3.38, 0.01, 10.9], [5.69, 3.18, 10.9], [1.19, 3.96, 10.91], [4.56, 3.96, 12.81], [6.73, 0.0, 12.86], [2.32, 3.2, 12.86], [2.29, 0.84, 12.91], [1.25, 4.04, 14.79], [5.69, 3.2, 14.84], [3.37, 0.0, 14.84], [5.6, 0.76, 14.89], [2.23, 0.76, 16.76], [2.32, 3.2, 16.81], [6.73, 0.0, 16.81], [4.61, 4.04, 16.86], [5.66, 0.84, 18.74], [3.37, 0.0, 18.79], [5.69, 3.2, 18.79], [1.19, 3.96, 18.84], [4.56, 3.96, 20.72], [6.73, 0.0, 20.77], [2.32, 3.2, 20.77], [2.29, 0.84, 20.82], [1.25, 4.04, 22.7], [5.69, 3.2, 22.75], [3.37, 0.0, 22.75], [5.6, 0.76, 22.8], [2.23, 0.76, 24.66], [2.31, 3.21, 24.76], [0.01, 0.01, 24.68], [4.59, 4.05, 24.78], [5.64, 0.85, 26.56], [3.89, 19.08, 26.57], [5.66, 3.24, 26.71], [1.22, 3.79, 26.93], [4.22, 3.13, 28.67], [6.59, 0.13, 28.68], [1.2, 2.23, 28.86], [2.62, 0.36, 28.84], [6.01, 10.34, 6.55], [3.94, 9.41, 7.35], [1.56, 6.02, 7.37], [3.63, 7.0, 6.85], [0.18, 7.2, 8.84], [6.91, 9.67, 8.79], [4.68, 6.39, 8.88], [2.5, 10.42, 8.98], [3.59, 7.22, 10.84], [1.29, 6.41, 10.9], [3.59, 9.58, 10.9], [5.83, 10.36, 10.91], [2.47, 10.36, 12.81], [4.64, 6.4, 12.86], [6.96, 9.6, 12.86], [0.2, 7.24, 12.91], [5.89, 10.44, 14.79], [3.6, 9.6, 14.84], [1.28, 6.4, 14.84], [3.51, 7.16, 14.89], [6.88, 7.16, 16.76], [6.96, 9.6, 16.81], [4.64, 6.4, 16.81], [2.52, 10.44, 16.86], [3.57, 7.24, 18.74], [1.28, 6.4, 18.79], [3.6, 9.6, 18.79], [5.83, 10.36, 18.84], [2.47, 10.36, 20.72], [4.64, 6.4, 20.77], [6.96, 9.6, 20.77], [0.2, 7.24, 20.82], [5.89, 10.44, 22.7], [3.6, 9.6, 22.75], [1.28, 6.4, 22.75], [3.51, 7.16, 22.8], [6.9, 7.08, 24.75], [0.33, 9.51, 24.66], [4.6, 6.41, 24.81], [2.53, 10.47, 24.67], [3.69, 7.22, 26.88], [1.36, 6.35, 26.81], [3.78, 9.57, 26.43], [5.92, 10.44, 26.57], [2.76, 10.78, 28.05], [4.05, 6.84, 29.87], [6.26, 10.42, 28.88], [6.76, 6.63, 28.98], [3.92, 16.74, 6.55], [1.85, 15.82, 7.35], [6.21, 12.43, 7.37], [1.54, 13.4, 6.85], [4.82, 13.6, 8.84], [4.82, 16.07, 8.79], [2.59, 12.79, 8.88], [0.41, 16.83, 8.98], [1.5, 13.62, 10.84], [5.94, 12.81, 10.9], [1.5, 15.99, 10.9], [3.74, 16.76, 10.91], [7.11, 16.76, 12.81], [2.55, 12.8, 12.86], [4.87, 16.0, 12.86], [4.85, 13.64, 12.91], [3.8, 16.84, 14.79], [1.51, 16.0, 14.84], [5.92, 12.8, 14.84], [1.42, 13.56, 14.89], [4.79, 13.56, 16.76], [4.87, 16.0, 16.81], [2.55, 12.8, 16.81], [0.43, 16.84, 16.86], [1.48, 13.64, 18.74], [5.92, 12.8, 18.79], [1.51, 16.0, 18.79], [3.74, 16.76, 18.84], [7.11, 16.76, 20.72], [2.55, 12.8, 20.77], [4.87, 16.0, 20.77], [4.85, 13.64, 20.82], [3.8, 16.84, 22.7], [1.51, 16.0, 22.75], [5.92, 12.8, 22.75], [1.42, 13.56, 22.8], [4.75, 13.63, 24.61], [4.88, 16.04, 24.71], [2.54, 12.84, 24.74], [0.41, 16.88, 24.71], [1.44, 13.72, 26.66], [5.88, 12.87, 26.57], [1.45, 16.09, 26.64], [3.72, 16.65, 26.81], [6.75, 16.82, 28.39], [2.67, 13.33, 28.76], [4.06, 15.6, 28.92], [5.22, 13.44, 28.87], [3.85, 6.5, 41.42], [2.05, 8.32, 41.51], [5.83, 11.15, 41.14], [0.56, 6.52, 40.67], [3.92, 9.7, 40.62], [5.3, 7.83, 39.91], [2.59, 11.6, 39.84], [0.61, 9.72, 39.58], [2.75, 7.63, 39.07], [4.85, 5.54, 38.63], [0.25, 7.46, 38.31], [3.0, 10.02, 38.17], [4.93, 8.71, 37.55], [1.5, 5.54, 37.48], [6.41, 10.6, 36.97], [3.57, 6.8, 36.79], [1.61, 8.71, 36.43], [6.1, 6.62, 36.03], [4.02, 10.91, 35.63], [5.95, 9.03, 35.23], [1.91, 6.43, 35.08], [0.6, 10.98, 34.61], [3.94, 7.77, 34.51], [2.55, 9.66, 33.93], [5.23, 5.77, 33.77], [0.51, 7.74, 33.37], [5.05, 9.85, 32.93], [2.98, 11.93, 32.6], [0.84, 10.11, 32.27], [4.87, 7.43, 32.21], [2.9, 8.76, 31.59], [6.03, 11.99, 31.04], [1.6, 6.98, 30.7], [4.23, 10.37, 30.26], [6.27, 8.66, 30.61], [1.67, 10.82, 30.05], [4.01, 12.9, 41.42], [2.2, 14.72, 41.51], [5.98, 17.55, 41.14], [0.71, 12.92, 40.67], [4.08, 16.1, 40.62], [5.46, 14.24, 39.91], [2.74, 18.0, 39.84], [0.77, 16.13, 39.58], [2.91, 14.03, 39.07], [5.01, 11.94, 38.63], [0.4, 13.86, 38.31], [3.16, 16.42, 38.17], [5.09, 15.11, 37.55], [1.65, 11.94, 37.48], [6.57, 17.0, 36.97], [3.73, 13.2, 36.79], [1.76, 15.11, 36.43], [6.26, 13.02, 36.03], [4.17, 17.31, 35.63], [6.13, 15.43, 35.24], [2.09, 12.84, 35.07], [0.77, 17.37, 34.49], [4.12, 14.18, 34.53], [2.73, 16.02, 33.83], [5.38, 12.19, 33.72], [0.66, 14.15, 33.38], [5.28, 16.24, 32.95], [3.09, 18.3, 32.6], [1.13, 16.41, 32.11], [5.0, 13.87, 32.21], [3.05, 15.02, 31.32], [6.49, 18.29, 31.39], [1.42, 13.22, 30.92], [4.45, 17.12, 30.68], [6.36, 15.17, 30.4], [2.07, 17.31, 29.75], [3.7, 0.1, 41.42], [1.89, 1.92, 41.51], [5.68, 4.74, 41.14], [0.4, 0.12, 40.67], [3.77, 3.3, 40.62], [5.15, 1.43, 39.91], [2.43, 5.2, 39.84], [0.46, 3.32, 39.58], [2.6, 1.23, 39.07], [5.16, 18.34, 38.63], [0.1, 1.06, 38.31], [2.85, 3.62, 38.17], [4.78, 2.31, 37.55], [1.81, 18.34, 37.48], [6.26, 4.2, 36.97], [3.42, 0.4, 36.79], [1.45, 2.31, 36.43], [5.95, 0.22, 36.03], [3.86, 4.51, 35.63], [5.82, 2.64, 35.22], [1.76, 0.04, 35.07], [0.5, 4.55, 34.46], [3.8, 1.39, 34.5], [2.49, 3.25, 33.72], [5.51, 18.61, 33.76], [0.32, 1.36, 33.36], [5.0, 3.43, 32.86], [2.79, 5.55, 32.54], [0.87, 3.64, 32.04], [4.65, 1.01, 32.1], [2.81, 2.33, 31.04], [6.3, 5.57, 31.38], [1.17, 0.49, 30.97], [4.24, 4.46, 30.57], [6.04, 2.36, 30.47], [1.78, 4.59, 29.58]], "largest_force_eV_per_A": 0.064}, "notes_on_the_results": {"warnings": ["The joined cell has rearranged, moving an atom of Si in ZnSiAs₂ by 1.5 Å, and another search could end elsewhere.", "The crystals have begun to react or mix, and the values include that. These atoms have lost at least half of their shortest bonds to their own crystal, and are bonded to the other: 1 As of ZnSiAs₂ (from Si to Si) and 1 Si of ZnSiAs₂ (from As to Si)."]}, "run_times": ["structure search with the learned potential PET-MAD and D3 (252 atoms): 647 s on 16 vCPUs (AMD EPYC).", "r²SCAN+rVV10 potentials and edges of a bulk crystal in our DFT code (8 atoms): 8 s on 16 vCPUs (AMD EPYC).", "HSE06 band edges of a bulk crystal in our DFT code (8 atoms): 18 s on 16 vCPUs (Intel Xeon).", "r²SCAN+rVV10 relaxation of a slab in our DFT code, 3 runs (252 atoms): 931 to 1,498 s each on 60 vCPUs (Intel Xeon).", "r²SCAN+rVV10 single point of a slab in our DFT code, 3 runs (252 atoms): 301 to 378 s each on 60 vCPUs (Intel Xeon).", "r²SCAN+rVV10 relaxation of a slab in our DFT code, 4 runs (108 to 144 atoms): 246 to 489 s each on 16 vCPUs (Intel Xeon).", "r²SCAN+rVV10 single point of a slab in our DFT code, 4 runs (108 to 144 atoms): 138 to 624 s each on 16 vCPUs (Intel Xeon)."]}